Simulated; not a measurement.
{"property": "nucleation of a metal on a surface: a small cluster, flat against heaped", "metal": "Fe", "atoms": 4, "substrate": "β-Si₃N₄(10-10) with 4.5 NH₂ and 4.5 NH per nm²", "series": ["Fe clusters on β-Si₃N₄(10-10) with 4.5 NH₂ and 4.5 NH per nm², by the number of atoms", "Clusters of 4 atoms on β-Si₃N₄(10-10) with 4.5 NH₂ and 4.5 NH per nm², by the metal", "Clusters of 4 Fe atoms, by the substrate"], "slab": "The slab was cut from the bulk crystal, with six planes of Si. Its lowest layers are held at the bulk's places, and their cut bonds are capped with H. Its top was annealed with the learned potential PET-MAD-S 1.6, and r²SCAN+rVV10 then chose among several forms. Its cell has 120 atoms.", "method": "Plane-wave PAW DFT, with a dipole correction, a 2×2 k-mesh and 0.03 eV of Gaussian smearing, from which the energies are extrapolated to none. r²SCAN+rVV10 (cutoff 510 eV) chose the structures. PBEsol (510 eV) and rev-vdW-DF2 (510 eV) relaxed those again wherever they give a value, with no wider search. All are on r²SCAN+rVV10's lattice. HSE06+D3(BJ) (510 eV) gives single points on r²SCAN+rVV10's structures. In the DFT code each final energy had a search for lower electronic states with collinear spins, which doesn't try every magnetic order. There is no spin–orbit, zero-point or thermal term, and no vibrations were calculated. The free atom is in each method's lowest state, which needn't be the real atom's.", "search": "The learned potentials PET-MAD-S v1.6.0 and PET-OMat-S v1.0.0 (with D3) and a third one relaxed 510 random, grown and altered starts, and any that split or came within 4.3 Å of its periodic image was dropped. r²SCAN+rVV10 at 450 eV on a 1×1 k-mesh shifted off Γ began to relax 21 of their low structures, and went on with 9, of which 3 had the full settings. A potential also chose some of the relaxations' steps, but every structure here ends on DFT's own forces (at most 0.06 eV/Å, or 0.08 in the other relaxed methods).", "definitions": "A cluster is heaped if an atom sits on top of others, or stands over 1.2 Å above one and clearly further from the slab, so an upright one counts. Any other is called flat, and can be tilted, puckered or even three-dimensional. Either may be a saddle. One under which a bond of the slab has parted counts apart, as reacted. Reactions, alloying and defects weren't searched for. But for their difference, the energies are of the lower of flat and heaped, and a positive binding is a gain.", "known_errors": "This method missed our own marks against measurements. In r²SCAN+rVV10, dimers' binding on metals had a median error of 47% (0.09 eV; always guessing the measured median gives 34%), too strong in 6 of 14, with the right sign in 10 of 11 changes over 0.1 eV. Lone atoms' binding, nearly all on metals, had a median error of 26% (0.53 eV; always guessing the measured median gives 15%), too strong in 21 of 26, with the right sign in 48 of 62 changes over 0.1 eV. Whether the flat cluster of six is the lower gave the observed wetting in 50 of 59 pairs, and wrongly said 'wets' in 9 and 'does not wet' in 0, while guessing that metals alone are wetted gets 50. No nitride, silica or passivated face was among these. A search of twice the effort from another seed, on 25 random pairs of this sort, ended over 0.1 eV lower for 8 of 129 structures and as much higher for 1 (by at most 1.2 eV, or 11% of that one's binding against free atoms). It found 6 forms that the first hadn't, and missed 3. With a denser mesh (and a metal one layer thicker) or a wider sheet, the binding per atom of 12 clusters of four against free atoms moved by at most 0.09 eV (2%). Heaped less flat moved by at most 0.11 eV (10% of its mean size), but for one case whose new search missed the lowest heap, by 2.0 eV.", "doubts": ["Some of these results are doubtful; see the notes after them."], "note": "Its flat form's atoms differ in height by 0.9 Å, so that form isn't a level layer. Its heaped form reaches 1.0 Å deeper than the flat one, into the surface or a hollow of it, and so isn't a mound on top.", "energies_eV": {"heaped less flat, for the whole cluster (positive if flat is lower)": {"r²SCAN+rVV10": -0.63, "PBEsol": -0.93, "rev-vdW-DF2": -0.82, "HSE06+D3(BJ)": -0.35}, "binding per atom, against lone adatoms": {"r²SCAN+rVV10": 1.28, "PBEsol": 2.05, "rev-vdW-DF2": 1.72, "HSE06+D3(BJ)": 0.75}, "binding of the last atom, against a lone adatom": {"r²SCAN+rVV10": 2.18, "PBEsol": 2.78, "rev-vdW-DF2": 2.73}, "energy per atom over the bulk metal": {"r²SCAN+rVV10": 2.34, "PBEsol": 2.43, "rev-vdW-DF2": 2.21}, "binding per atom, against free atoms": {"r²SCAN+rVV10": 2.55, "PBEsol": 3.23, "rev-vdW-DF2": 2.82, "HSE06+D3(BJ)": 1.77}, "binding against two clusters, of 2 and 2 atoms": {"r²SCAN+rVV10": 3.23, "PBEsol": 3.46, "rev-vdW-DF2": 3.0, "HSE06+D3(BJ)": 2.49}}, "agreement_on_the_sign": {"heaped less flat, for the whole cluster (positive if flat is lower)": "all 4 methods agree", "binding per atom, against lone adatoms": "all 4 methods agree"}, "changes_of_form": ["Of the flat structures that r²SCAN+rVV10 followed, 3 became heaped. So the one that is given may be barely stable, or a saddle."], "reacted_over_the_lowest_intact_in_r²SCAN+rVV10_eV": -1.15, "structures_in_r²SCAN+rVV10": {"surface_cell_ang": [[11.56, 0.0], [-1.57, 11.45]], "flat": {"shape": "three-dimensional", "raised_atoms": 0, "distances_between_neighbours_ang": [2.25, 2.27, 2.32, 2.33, 2.45], "each_atom's_nearest_in_the_slab_ang": ["H 2.84, H 2.89, H 2.98", "H 2.58, H 2.74", "N 2.08", "N 2.10"], "heights_over_the_clean_slab's_highest_atom_but_H_ang": [1.33, 1.16, 0.56, 0.43], "largest_move_of_a_slab_atom_but_H_ang": 0.47, "bader_charge_e": 0.09, "atoms'_Hirshfeld_moments_muB": [3.2, 3.2, 2.8, 2.8], "moment_of_the_cell_muB": 12.0, "highest_filled_and_lowest_empty_level_on_the_mesh_from_the_vacuum_eV": [-3.35, -2.39], "binding_within_the_cluster_lifted_off_and_frozen_eV": 6.8, "binding_of_that_frozen_cluster_to_the_slab_eV": 2.76, "distance_to_its_periodic_image_ang": 8.4, "atoms_from_its_middle_ang": ["Fe -1.14 0.39 0.46", "Fe 1.18 -0.37 0.29", "Fe -0.51 -1.73 -0.31", "Fe 0.47 1.71 -0.44"], "nearest_slab_atoms_ang": ["N -1.19 -3.63 -0.81", "N 1.42 3.54 -0.85", "H -0.04 -0.21 -2.15", "H -2.15 -3.60 -0.44", "H -3.02 -1.60 -0.30", "H 2.35 3.41 -0.45", "H 3.02 1.31 -0.39", "H 0.94 4.30 -0.37", "H -0.68 -4.43 -0.42", "H -2.00 1.48 -2.18", "H 1.85 -1.90 -2.18", "N 0.49 2.67 -3.29", "N -1.82 -2.18 -3.04", "Si -1.23 -3.74 -2.58", "N -3.57 -2.24 -0.89", "Si 1.55 3.85 -2.61", "N 3.72 1.90 -0.85", "N 0.00 -0.11 -3.17"]}, "heaped": {"shape": "three-dimensional", "raised_atoms": 2, "distances_between_neighbours_ang": [2.29, 2.3, 2.32, 2.33, 2.33, 2.35], "each_atom's_nearest_in_the_slab_ang": ["H 2.96, H 3.38", "N 2.16, N 2.20, H 2.27, H 2.45", "N 2.04", "H 2.85, H 2.98, H 3.12"], "heights_over_the_clean_slab's_highest_atom_but_H_ang": [1.52, -0.61, 0.8, 1.3], "largest_move_of_a_slab_atom_but_H_ang": 0.32, "bader_charge_e": 0.06, "atoms'_Hirshfeld_moments_muB": [3.1, 2.8, 2.8, 3.2], "moment_of_the_cell_muB": 12.0, "highest_filled_and_lowest_empty_level_on_the_mesh_from_the_vacuum_eV": [-2.87, -2.26], "binding_within_the_cluster_lifted_off_and_frozen_eV": 7.63, "binding_of_that_frozen_cluster_to_the_slab_eV": 2.55, "distance_to_its_periodic_image_ang": 9.4, "atoms_from_its_middle_ang": ["Fe 1.16 -0.30 0.77", "Fe 0.36 0.23 -1.36", "Fe -0.87 -1.09 0.05", "Fe -0.64 1.17 0.55"], "nearest_slab_atoms_ang": ["N -2.09 -2.55 -0.70", "N 1.41 -0.75 -2.98", "N -0.78 1.15 -3.00", "H -1.32 1.49 -2.20", "H 1.97 -1.33 -2.35", "H -3.04 -2.35 -0.39", "H -1.73 -3.45 -0.38", "H 1.93 2.28 -0.47", "H -3.57 -0.29 -0.25", "H 0.37 -3.64 -0.26", "N 1.88 2.03 -3.20", "Si -2.04 -2.48 -2.47", "H 0.30 3.97 -0.44", "Si 2.46 0.47 -3.66", "Si 0.25 2.38 -3.66", "Si 0.47 -1.82 -4.00", "Si -1.73 0.09 -4.01"]}, "reacted": {"shape": "three-dimensional", "distances_between_neighbours_ang": [2.26, 2.3, 2.37, 2.44, 2.45, 2.46], "each_atom's_nearest_in_the_slab_ang": ["N 2.06, N 2.11", "N 2.22, N 2.27, H 2.51", "N 2.05", "N 1.98"], "heights_over_the_clean_slab's_highest_atom_but_H_ang": [0.42, -0.69, 0.31, 1.61], "slab_bonds_parted": {"N–Si": 1}, "largest_move_of_a_slab_atom_but_H_ang": 3.3, "bader_charge_e": 1.11, "atoms'_Hirshfeld_moments_muB": [2.6, 3.0, 2.8, 3.6], "moment_of_the_cell_muB": 12.0, "highest_filled_and_lowest_empty_level_on_the_mesh_from_the_vacuum_eV": [-2.84, -1.76], "distance_to_its_periodic_image_ang": 9.5, "atoms_from_its_middle_ang": ["Fe 1.47 0.05 0.01", "Fe -0.56 -0.76 -1.10", "Fe -0.36 1.38 -0.10", "Fe -0.55 -0.68 1.20"], "nearest_slab_atoms_ang": ["N 1.30 -1.20 1.63", "N -0.79 3.36 -0.36", "N 3.53 -0.26 -0.36", "N 0.02 -2.27 -2.62", "N -2.18 -0.37 -2.64", "Si 1.43 1.53 -1.86", "H -2.79 0.05 -1.94", "H -0.05 3.86 0.13", "H 3.97 0.55 0.06", "N 0.50 0.54 -3.05", "H 0.61 -2.87 -2.04", "H 1.56 -2.18 1.52", "H 1.72 -0.89 2.51", "H -1.69 3.74 -0.03", "H 3.97 -1.08 0.05", "Si 1.07 -1.04 -3.34", "Si -1.15 0.87 -3.35", "Si -0.64 3.56 -2.11", "Si 3.69 -0.19 -2.11", "N -1.72 2.43 -2.84", "N 0.99 3.22 -2.49", "N 3.14 1.37 -2.53"]}}, "states_in_HSE06+D3(BJ)": {"flat": {"moment_of_the_cell_muB": 12.0, "highest_filled_and_lowest_empty_level_on_the_mesh_from_the_vacuum_eV": [-3.66, -2.21]}, "heaped": {"moment_of_the_cell_muB": 12.0, "highest_filled_and_lowest_empty_level_on_the_mesh_from_the_vacuum_eV": [-3.21, -1.99]}, "clean slab": {"band_edges_from_the_vacuum_on_a_2x2_mesh_through_Gamma_eV": [-5.44, -0.76]}, "D3's_part_of_heaped_less_flat_which_can_jump_with_coordination_eV": -0.07}, "lone_adatom": {"binding_against_the_free_atom_eV": {"r²SCAN+rVV10": 1.27, "PBEsol": 1.18, "rev-vdW-DF2": 1.1, "HSE06+D3(BJ)": 1.01}, "in_r²SCAN+rVV10": {"each_atom's_nearest_in_the_slab_ang": ["N 2.07"], "heights_over_the_clean_slab's_highest_atom_but_H_ang": [0.84], "largest_move_of_a_slab_atom_but_H_ang": 0.3, "bader_charge_e": 0.0, "atoms'_Hirshfeld_moments_muB": [3.9], "moment_of_the_cell_muB": 4.0, "highest_filled_and_lowest_empty_level_on_the_mesh_from_the_vacuum_eV": [-3.53, -1.5]}}, "free_atom's_unpaired_electrons": {"r²SCAN+rVV10": 4.0, "PBEsol": 4.0, "rev-vdW-DF2": 4.0, "HSE06+D3(BJ)": 4.0}, "bulk_metal_cohesive_energy_eV": {"r²SCAN+rVV10": 4.88, "PBEsol": 5.66, "rev-vdW-DF2": 5.03}, "clean_slab_in_r²SCAN+rVV10": {"band_edges_from_the_vacuum_on_a_2x2_mesh_through_Gamma_eV": [-4.8, -0.71]}, "other_runs": "Those of the lone adatom, the clean slab and the other references are in this pair's record of two atoms, and each smaller cluster's in its own.", "notes_on_the_results": {"doubts": ["Under the lone adatom, a slab atom over 4.5 Å away moved by 1.3 Å, so its energy may include a change of the surface itself.", "Under the flat cluster of 3, a slab atom over 4.5 Å away moved by 1.1 Å, so its energy may include a change of the surface itself.", "An atom of the flat cluster of 3 lies 0.7 Å below the slab's highest atom but H, and so in the surface or a hollow of it.", "Under the heaped cluster of 3, a slab atom over 4.5 Å away moved by 1.0 Å, so its energy may include a change of the surface itself.", "An atom of the heaped cluster lies 0.6 Å below the slab's highest atom but H, and so in the surface or a hollow of it.", "With 1, 3 and 4 Fe a reacted structure lies lower in r²SCAN+rVV10, so the intact ones that the energies use are only metastable."]}, "run_times": ["relaxations with a learned potential, and not DFT, 5 runs (124 atoms): 1 to 45 s each on one shared H100.", "search for a cluster's structures on the learned potential PET-MAD-S v1.6.0 (124 atoms): 1,296 s on 8 vCPUs (AMD EPYC).", "search for a cluster's structures on the learned potential PET-OMat-S v1.0.0 (124 atoms): 968 s on 8 vCPUs (Intel Xeon).", "r²SCAN+rVV10 points of a first look at a cluster, in the DFT code, 10 runs (124 atoms): 11 to 18 s each on one H100.", "r²SCAN+rVV10 points of a first look at a cluster (first steps chosen on PET-MAD-S v1.6.0, corrected to them), in the DFT code, 6 runs (124 atoms): 20 to 30 s each on one H100.", "r²SCAN+rVV10 points of a first look at a cluster (first steps chosen on PET-OMat-S v1.0.0, corrected to them), in the DFT code, 5 runs (124 atoms): 19 to 27 s each on one H100.", "r²SCAN+rVV10 points that relax a cluster, in the DFT code, 3 runs (124 atoms): 14 to 22 s each on one H100.", "r²SCAN+rVV10 points that relax a cluster (first steps chosen on PET-MAD-S v1.6.0, corrected to them), in the DFT code, 5 runs (124 atoms): 32 to 83 s each on one H100.", "r²SCAN+rVV10 points that relax a cluster (first steps chosen on PET-OMat-S v1.0.0, corrected to them), in the DFT code (124 atoms): 29 s on one H100.", "r²SCAN+rVV10 points that relax a cluster, with the search for lower states, in the DFT code, 2 runs (124 atoms): 48 to 50 s each on one H100.", "r²SCAN+rVV10 points that relax a cluster, with the search for lower states (first steps chosen on PET-MAD-S v1.6.0, corrected to them), in the DFT code (124 atoms): 160 s on one H100.", "PBEsol points that relax a cluster, with the search for lower states, in the DFT code, 2 runs (124 atoms): 49 to 60 s each on one H100.", "rev-vdW-DF2 points that relax a cluster, with the search for lower states, in the DFT code, 2 runs (124 atoms): 42 to 60 s each on one H100.", "HSE06+D3(BJ) single point of a cluster on its slab, with the search for lower states, in the DFT code, 2 runs (124 atoms): 197 to 235 s each on one H100.", "r²SCAN+rVV10 single points of a cluster lifted off its slab, with the search for lower states, in the DFT code, 2 runs (4 atoms): 22 s each on one H100."]}